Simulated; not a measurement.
{"material": "P4₂/nmc HfO₂(100) on Ia-3 Dy₂O₃(110)", "family": "junctions of semiconductors and insulators", "design": {"substrate": "Dy2O3", "film": "HfO2 P4_2/nmc", "fit": 1}, "method": "One abrupt interface between two stoichiometric slabs in vacuum, at 0 K, with the film strained to the substrate. Indices are on the axes of each space group's standard setting. Each crystal was relaxed beforehand in r²SCAN+rVV10 in VASP. The learned potential PET-MAD ranked its faces and endings, and with D3 chose the arrangement, and but for magnetic metals and some other magnets set the film's thinning and inner displacements and each slab's far face, which DFT holds as they are. r²SCAN+rVV10 in our DFT code (PAW, 480 eV, dipole correction) relaxed up to 6 Å on each side of the interface, and the same atoms of each slab alone, for up to three pairs of endings. The values are those of the pair with the highest work of separation less the cost of its two cuts, which is the potential's less what the bare slabs gain in DFT. Band edges are those of the unstrained bulk crystals in HSE06, plus any spin–orbit shift from r²SCAN in VASP, lined up by the atoms' potentials in each slab's middle, and followed to the interface along any field there.", "check_against_measurements": {"summary": "The valence offsets were compared with published measurements on 103 pairs, whatever face was measured, and the conduction offsets on 40, many of them derived from measured gaps. They were 0.91 and 0.93 eV off (root mean square). Half of the valence offsets were within 0.38 eV, but 19 missed by over 1 eV, and the worst by 3.9 eV. Sorted afterwards, those with a face that is said to be made neutral by a partly filled plane, or with a warning of a field, did no better than predicting no change, and those with a gap of over 6 eV were about 1.2 eV off. The work and the dipole are unchecked. About a fifth of the library was added after this comparison: most of its magnets, ordered alloys and semimetals, every crystal of over 24 atoms, and those with Pr, Nd or a noble gas.", "properties": {"valence offset": {"bar": "missed, with a mean error in a change of 0.92 eV, against a bar of 0.35 and 1.76 for predicting no change", "least_change_taken_as_resolved": "0.95 eV"}, "conduction offset": {"bar": "missed, with a mean error in a change of 0.70 eV, against a bar of 0.35 and 1.42 for predicting no change", "least_change_taken_as_resolved": "0.95 eV"}}}, "known_limit": "Where our DFT code holds a lanthanide's 4f shell in the core, it uses pslibrary's PAW files with an added f projector. That projector was set by agreement with VASP, so a repeat in VASP isn't wholly independent.", "warnings": ["The 4f electrons of Dy are held in the core, as for a trivalent atom, by pslibrary's PAW files with an added f projector that was set by agreement with VASP.", "Only those faces of Dy₂O₃ that have small cells were tried, so it may have one of lower energy.", "Nothing tests how far the two crystals would react in time, or whether this interface could be grown. Other faces, endings or oxygen contents can give very different values."], "substrate": {"formula": "Dy2O3", "space_group": "Ia-3", "lattice_lengths_A": [10.57, 10.57, 10.57], "face": "(110)", "cells_in_the_ending": 1, "outer_planes_before_relaxing": "DyO₃, Dy₃O₂ at 0.4 Å, O at 0.6 Å, Dy₃O₃ at 2.1 Å", "on_the_relaxed_bare_face": "each element's outermost atom lies at a depth of 0.0 Å for O and 0.2 Å for Dy", "hse06_gap_eV": 5.49, "r2scan_rvv10_gap_without_spin_orbit_coupling_eV": 4.43, "spin_orbit_coupling_included": true, "bare_ionisation_energy_eV": 6.06, "bare_electron_affinity_eV": 0.57}, "film": {"formula": "HfO2", "space_group": "P4_2/nmc", "lattice_lengths_A": [3.564, 3.564, 5.152], "face": "(100)", "cells_in_the_ending": 1, "outer_planes_before_relaxing": "HfO₂, HfO₂ at 1.8 Å", "on_the_relaxed_bare_face": "each element's outermost atom lies at a depth of 0.0 Å for O and 0.3 Å for Hf", "note": "The lattice lengths are the unstrained crystal's, and the bare levels the strained film's.", "hse06_gap_eV": 6.3, "r2scan_rvv10_gap_without_spin_orbit_coupling_eV": 5.16, "spin_orbit_coupling_included": true, "bare_ionisation_energy_eV": 6.94, "bare_electron_affinity_eV": 0.64}, "fit": "4 cells of HfO₂(100) on 1 of Dy₂O₃(110), with [021] along [1-1-1], in 79.0 Å² and 232 atoms; the film is strained by +4.9% and +2.6% in the plane and −3.0% along its normal", "values": {"valence_offset_eV": 0.29, "conduction_offset_eV": 1.1, "work_of_separation_J_per_m2": 3.31, "shortest_distance_across_A": 2.08, "interface_dipole_eV": 1.17, "alignment": "staggered (type II), with the lower conduction edge in Dy₂O₃ and the higher valence edge in HfO₂"}, "standard_errors": {"valence_offset_eV": 0.02, "conduction_offset_eV": 0.02, "interface_dipole_eV": 0.12, "shortest_distance_across_A": 0.01}, "definitions": {"valence_offset_eV": "The film's valence edge less the substrate's.", "conduction_offset_eV": "The film's conduction edge less the substrate's.", "work_of_separation_J_per_m2": "The energy to part the interface into two relaxed slabs, with the film still strained.", "shortest_distance_across_A": "The shortest distance between an atom of the substrate and one of the film.", "interface_dipole_eV": "How far joining raises the film's levels against the substrate's, from where a common vacuum level puts them.", "standard_errors": "Rough allowances for tied endings, a field in a slab, charge in r²SCAN's bands or a semimetal's gap on the k-mesh. They aren't statistical, and leave out the method's own error."}, "search": ["the learned potential PET-MAD, with D3's dispersion, relaxed 32 placings of 2 pairs of endings, and has a work of separation of 3.31 J/m² for this one", "Dy₂O₃ ends, before relaxing and in one cell of its face, in DyO₃, Dy₃O₂ at 0.4 Å, O at 0.6 Å, Dy₃O₃ at 2.1 Å", "HfO₂ ends, before relaxing and in one cell of its face, in HfO₂, HfO₂ at 1.8 Å", "the potential has no spin, and was given Y in place of Dy"], "other_endings": ["in the same DFT with Dy₂O₃ ending in Dy₃O₃, DyO₃ at 0.4 Å, DyO₃ at 1.9 Å, Dy₃O₂ at 2.2 Å, which ranks 0.01 J/m² behind: valence offset +0.33 eV, conduction offset +1.15 eV, dipole +1.42 eV and work of separation 3.31 J/m², with a bare ionisation energy of 5.86 eV for Dy₂O₃ and Hf–O nearest across (its joined cell's furthest atom, of O, moved 0.47 Å)", "another pair of endings ties with the first, in this ranking or in the potential's alone, so its values could have come first"], "bonding": "shortest distance across 2.08 Å (Hf–O, the film's atom first); contacts within 1.17 times their covalent radii and 0.7 Å of both atoms' shortest: Hf–O 7.6 per nm² at 2.08–2.27 Å, O–Dy 10.1 per nm² at 2.16–2.37 Å", "structure": {"cell_A": [[9.154, 0.0, 0.0], [-3.051, 8.63, 0.0], [0.0, 0.0, 50.4]], "symbols": "Dy O O O Dy Dy O O O Dy O Dy O O Dy Dy O O Dy O Dy O O O Dy Dy O O O Dy O Dy O O Dy Dy O O Dy O Dy O O O Dy Dy O O O Dy O Dy O O Dy Dy O O Dy O Dy O O O Dy Dy O O O Dy O Dy O O Dy Dy O O Dy O Dy O O O Dy Dy O O O Dy O Dy O O Dy Dy O O Dy O Hf O O Hf O O Hf O O Hf O O Hf O O Hf O O Hf O O Hf O O Hf O O Hf O O Hf O O Hf O O Hf O O Hf O O Hf O O Hf O O Hf O O Hf O O Hf O O Hf O O Hf O O Hf O O Hf O O Hf O O Hf O O Hf O O Hf O O Hf O O Hf O O Hf O O Hf O O Hf O O Hf O O Hf O O Hf O O Hf O O Hf O O Hf O O Hf O O Hf O O Hf O O Hf O O Hf O O Hf O O", "substrate_atoms": 100, "positions_from_the_learned_potential_A": [[1.73, 5.12, 7.18], [5.41, 7.99, 7.14], [5.15, 0.82, 7.13], [3.92, 5.13, 7.21], [4.37, 2.92, 7.38], [-1.75, 7.25, 7.39], [6.48, 3.27, 7.53], [2.04, 3.06, 7.46], [-0.43, 5.51, 7.34], [7.3, 1.18, 7.55], [-0.76, 8.54, 8.76], [4.39, 6.59, 8.76], [2.03, 6.39, 8.89], [-0.49, 2.27, 9.05], [-1.5, 4.28, 9.01], [1.5, 8.61, 9.08], [6.59, 6.32, 9.17], [4.01, 2.17, 9.4], [1.68, 2.01, 9.36], [6.78, 0.09, 9.41], [-1.33, 7.39, 10.78], [6.59, 3.24, 10.83], [4.06, 5.6, 10.8], [-0.47, 5.25, 10.91], [1.72, 5.67, 11.01], [7.81, 1.36, 10.99], [2.05, 3.47, 11.08], [0.83, 7.83, 11.15], [0.85, 0.79, 11.17], [4.39, 3.39, 11.23], [3.9, 8.62, 12.54], [7.43, 4.45, 12.62], [-2.32, 6.71, 12.63], [3.78, 1.84, 12.77], [4.58, 6.47, 12.86], [1.53, 2.16, 12.86], [-0.73, 2.48, 12.95], [2.32, 6.24, 13.09], [1.72, 8.49, 13.1], [5.25, 4.32, 13.18], [7.82, 0.94, 14.49], [2.2, 3.51, 14.56], [-0.85, 5.11, 14.57], [1.0, 0.86, 14.65], [-1.72, 7.27, 14.73], [4.38, 2.96, 14.73], [0.47, 7.7, 14.81], [5.11, 7.37, 14.88], [5.63, 1.09, 14.89], [1.33, 5.53, 14.97], [5.38, 4.23, 16.28], [1.33, 2.3, 16.36], [8.16, 2.11, 16.37], [2.58, 6.61, 16.51], [4.58, 0.0, 16.6], [-1.53, 4.32, 16.6], [3.53, 2.02, 16.69], [-2.05, 6.52, 16.83], [4.77, 6.33, 16.84], [0.73, 4.4, 16.92], [4.77, 3.1, 18.23], [0.47, 7.54, 18.3], [1.0, 1.26, 18.31], [5.63, 0.93, 18.39], [7.82, 1.36, 18.47], [1.72, 5.67, 18.47], [5.11, 7.77, 18.54], [6.95, 3.52, 18.62], [3.9, 5.12, 18.63], [-1.72, 7.69, 18.71], [0.86, 4.33, 20.02], [4.37, 0.14, 20.12], [3.76, 2.38, 20.08], [6.83, 6.16, 20.27], [1.51, 2.17, 20.31], [4.57, 6.48, 20.37], [2.33, 6.8, 20.45], [8.42, 1.91, 20.57], [-1.31, 4.17, 20.55], [2.19, 0.01, 20.69], [1.73, 5.29, 22.02], [5.25, 7.8, 22.11], [5.16, 0.79, 22.13], [4.04, 5.21, 22.18], [4.38, 3.01, 22.14], [-1.71, 7.25, 22.2], [6.58, 3.36, 22.24], [2.01, 3.08, 22.31], [-0.46, 5.37, 22.37], [7.36, 1.17, 22.42], [-0.77, 8.47, 23.9], [4.41, 6.64, 24.02], [2.04, 6.36, 24.05], [-0.52, 2.15, 24.04], [7.66, 4.21, 24.03], [4.55, 0.05, 24.28], [6.68, 6.27, 24.14], [3.99, 2.47, 24.21], [1.7, 2.02, 24.22], [6.8, 0.18, 24.39], [1.52, 5.88, 43.0], [0.55, 7.69, 43.26], [-0.41, 5.26, 43.27], [4.58, 0.34, 41.72], [2.45, 7.07, 41.55], [1.32, 4.68, 41.46], [1.48, 5.67, 39.67], [0.5, 7.43, 39.67], [-0.78, 5.07, 39.82], [4.59, 0.08, 38.03], [2.5, 6.84, 38.03], [0.97, 4.67, 38.03], [1.58, 5.54, 36.31], [0.62, 7.4, 36.3], [-0.89, 5.26, 36.31], [4.59, 0.08, 34.58], [2.5, 6.84, 34.58], [0.97, 4.67, 34.58], [1.58, 5.54, 32.85], [0.62, 7.4, 32.85], [-0.89, 5.26, 32.85], [4.59, 0.08, 31.12], [2.5, 6.84, 31.12], [0.97, 4.67, 31.12], [1.7, 5.44, 29.44], [0.69, 7.3, 29.41], [-1.07, 5.29, 29.39], [1.58, 8.54, 27.71], [2.64, 6.69, 27.51], [0.81, 4.84, 27.75], [1.65, 5.52, 26.0], [0.58, 7.42, 26.08], [-0.59, 5.21, 25.74], [4.57, 3.73, 43.0], [3.6, 5.53, 43.26], [2.64, 3.1, 43.27], [4.58, 6.82, 41.72], [5.5, 4.91, 41.55], [4.38, 2.52, 41.46], [4.53, 3.51, 39.67], [3.56, 5.27, 39.67], [2.27, 2.91, 39.82], [4.59, 6.55, 38.03], [5.56, 4.68, 38.03], [4.02, 2.51, 38.03], [4.63, 3.38, 36.31], [3.67, 5.24, 36.3], [2.16, 3.1, 36.31], [4.59, 6.55, 34.58], [5.56, 4.68, 34.58], [4.02, 2.51, 34.58], [4.63, 3.38, 32.85], [3.67, 5.24, 32.85], [2.16, 3.1, 32.85], [4.59, 6.55, 31.12], [5.56, 4.68, 31.12], [4.02, 2.51, 31.12], [4.76, 3.35, 29.42], [3.72, 5.19, 29.43], [1.91, 3.17, 29.41], [4.75, 6.44, 27.56], [5.67, 4.61, 27.64], [3.72, 2.86, 27.74], [4.66, 3.22, 26.02], [3.88, 5.19, 25.75], [1.87, 3.39, 25.88], [-1.53, 8.04, 43.0], [0.55, 1.22, 43.26], [5.69, 7.42, 43.27], [1.53, 2.5, 41.72], [2.45, 0.6, 41.55], [-1.73, 6.84, 41.46], [-1.57, 7.82, 39.67], [0.5, 0.96, 39.67], [5.32, 7.23, 39.82], [1.54, 2.23, 38.03], [2.5, 0.37, 38.03], [-2.08, 6.82, 38.03], [-1.47, 7.69, 36.31], [0.62, 0.93, 36.3], [5.21, 7.41, 36.31], [1.54, 2.23, 34.58], [2.5, 0.37, 34.58], [-2.08, 6.82, 34.58], [-1.47, 7.69, 32.85], [0.62, 0.93, 32.85], [5.21, 7.41, 32.85], [1.54, 2.23, 31.12], [2.5, 0.37, 31.12], [-2.08, 6.82, 31.12], [-1.4, 7.64, 29.33], [0.58, 0.88, 29.35], [5.18, 7.37, 29.32], [1.63, 2.17, 27.67], [2.64, 0.45, 28.0], [-1.96, 6.75, 27.54], [-1.54, 7.37, 25.65], [0.87, 0.8, 26.02], [5.34, 7.54, 25.95], [7.62, 1.57, 43.0], [6.65, 3.37, 43.26], [5.69, 0.95, 43.27], [-1.52, 4.66, 41.72], [-0.6, 2.76, 41.55], [7.43, 0.36, 41.46], [7.58, 1.35, 39.67], [6.61, 3.11, 39.67], [5.32, 0.76, 39.82], [-1.51, 4.39, 38.03], [-0.55, 2.52, 38.03], [7.07, 0.35, 38.03], [7.69, 1.22, 36.31], [6.72, 3.09, 36.3], [5.21, 0.94, 36.31], [-1.51, 4.39, 34.58], [-0.55, 2.52, 34.58], [7.07, 0.35, 34.58], [7.69, 1.22, 32.85], [6.72, 3.09, 32.85], [5.21, 0.94, 32.85], [-1.51, 4.39, 31.12], [-0.55, 2.52, 31.12], [7.07, 0.35, 31.12], [7.7, 1.17, 29.35], [6.79, 3.04, 29.37], [5.14, 1.0, 29.38], [-1.33, 4.41, 27.58], [-0.5, 2.49, 27.51], [6.98, 0.42, 27.6], [7.93, 1.08, 25.91], [6.68, 3.08, 25.75], [4.82, 1.13, 26.17]], "relaxed_positions_A": [[1.73, 5.12, 7.18], [5.41, 7.99, 7.14], [5.15, 0.82, 7.13], [3.92, 5.13, 7.21], [4.37, 2.92, 7.38], [-1.75, 7.25, 7.39], [6.48, 3.27, 7.53], [2.04, 3.06, 7.46], [-0.43, 5.51, 7.34], [7.3, 1.18, 7.55], [-0.76, 8.54, 8.76], [4.39, 6.59, 8.76], [2.03, 6.39, 8.89], [-0.49, 2.27, 9.05], [-1.5, 4.28, 9.01], [1.5, 8.61, 9.08], [6.59, 6.32, 9.17], [4.01, 2.17, 9.4], [1.68, 2.01, 9.36], [6.78, 0.09, 9.41], [-1.33, 7.39, 10.78], [6.59, 3.24, 10.83], [4.06, 5.6, 10.8], [-0.47, 5.25, 10.91], [1.72, 5.67, 11.01], [7.81, 1.36, 10.99], [2.05, 3.47, 11.08], [0.83, 7.83, 11.15], [0.85, 0.79, 11.17], [4.39, 3.39, 11.23], [3.9, 8.62, 12.54], [7.43, 4.45, 12.62], [-2.32, 6.71, 12.63], [3.78, 1.84, 12.77], [4.58, 6.47, 12.86], [1.53, 2.16, 12.86], [-0.73, 2.48, 12.95], [2.32, 6.24, 13.09], [1.72, 8.49, 13.1], [5.25, 4.32, 13.18], [7.82, 0.94, 14.49], [2.2, 3.51, 14.56], [-0.85, 5.11, 14.57], [1.0, 0.86, 14.65], [-1.72, 7.27, 14.73], [4.38, 2.96, 14.73], [0.47, 7.7, 14.81], [5.11, 7.37, 14.88], [5.63, 1.09, 14.89], [1.33, 5.53, 14.97], [5.38, 4.23, 16.28], [1.33, 2.3, 16.36], [8.16, 2.11, 16.37], [2.58, 6.61, 16.51], [4.58, 0.0, 16.6], [-1.53, 4.32, 16.6], [3.53, 2.02, 16.69], [-2.05, 6.52, 16.83], [4.77, 6.33, 16.84], [0.73, 4.4, 16.92], [4.77, 3.1, 18.23], [0.47, 7.54, 18.3], [1.0, 1.26, 18.31], [5.63, 0.93, 18.39], [7.82, 1.36, 18.47], [1.72, 5.67, 18.47], [5.11, 7.77, 18.54], [6.95, 3.52, 18.62], [3.9, 5.12, 18.63], [-1.72, 7.69, 18.71], [0.86, 4.32, 20.01], [4.37, 0.14, 20.11], [3.76, 2.38, 20.07], [6.83, 6.16, 20.25], [1.51, 2.17, 20.31], [4.57, 6.48, 20.37], [2.33, 6.8, 20.44], [8.42, 1.91, 20.56], [-1.31, 4.17, 20.55], [2.19, 0.01, 20.68], [1.74, 5.3, 22.01], [5.25, 7.8, 22.11], [5.16, 0.79, 22.11], [4.04, 5.21, 22.16], [4.38, 3.02, 22.13], [-1.72, 7.24, 22.19], [6.58, 3.35, 22.22], [2.01, 3.09, 22.3], [-0.46, 5.37, 22.35], [7.36, 1.17, 22.41], [-0.78, 8.47, 23.88], [4.4, 6.65, 24.01], [2.05, 6.37, 24.02], [-0.52, 2.14, 24.01], [7.66, 4.2, 24.01], [4.54, 0.06, 24.27], [6.67, 6.25, 24.13], [3.99, 2.45, 24.19], [1.7, 2.01, 24.2], [6.79, 0.18, 24.37], [1.52, 5.88, 42.97], [0.55, 7.68, 43.23], [-0.41, 5.25, 43.24], [4.58, 0.34, 41.69], [2.45, 7.06, 41.52], [1.32, 4.67, 41.43], [1.48, 5.66, 39.64], [0.5, 7.42, 39.64], [-0.78, 5.06, 39.79], [4.59, 0.07, 38.0], [2.5, 6.83, 38.0], [0.97, 4.66, 38.0], [1.58, 5.53, 36.28], [0.62, 7.39, 36.27], [-0.89, 5.25, 36.27], [4.59, 0.07, 34.55], [2.5, 6.83, 34.55], [0.97, 4.66, 34.55], [1.58, 5.53, 32.82], [0.62, 7.39, 32.82], [-0.89, 5.25, 32.82], [4.59, 0.07, 31.09], [2.5, 6.83, 31.09], [0.97, 4.66, 31.09], [1.7, 5.43, 29.42], [0.7, 7.3, 29.38], [-1.06, 5.29, 29.37], [1.58, 8.53, 27.69], [2.65, 6.69, 27.48], [0.81, 4.85, 27.73], [1.66, 5.53, 25.98], [0.58, 7.42, 26.06], [-0.58, 5.22, 25.71], [4.57, 3.72, 42.97], [3.6, 5.52, 43.23], [2.64, 3.1, 43.24], [4.58, 6.81, 41.69], [5.5, 4.91, 41.52], [4.38, 2.51, 41.43], [4.53, 3.5, 39.64], [3.56, 5.26, 39.64], [2.27, 2.91, 39.79], [4.59, 6.54, 38.0], [5.56, 4.67, 38.0], [4.02, 2.5, 38.0], [4.63, 3.37, 36.28], [3.67, 5.24, 36.27], [2.16, 3.09, 36.27], [4.59, 6.54, 34.55], [5.56, 4.67, 34.55], [4.02, 2.5, 34.55], [4.63, 3.37, 32.82], [3.67, 5.24, 32.82], [2.16, 3.09, 32.82], [4.59, 6.54, 31.09], [5.56, 4.67, 31.09], [4.02, 2.5, 31.09], [4.77, 3.34, 29.4], [3.73, 5.19, 29.4], [1.91, 3.18, 29.38], [4.76, 6.43, 27.54], [5.68, 4.6, 27.6], [3.72, 2.87, 27.72], [4.66, 3.21, 26.0], [3.88, 5.19, 25.73], [1.86, 3.39, 25.86], [-1.53, 8.03, 42.97], [0.55, 1.21, 43.23], [5.69, 7.41, 43.24], [1.53, 2.49, 41.69], [2.45, 0.59, 41.52], [-1.73, 6.83, 41.43], [-1.57, 7.82, 39.64], [0.5, 0.95, 39.64], [5.32, 7.22, 39.79], [1.54, 2.23, 38.0], [2.5, 0.36, 38.0], [-2.08, 6.82, 38.0], [-1.47, 7.69, 36.28], [0.62, 0.92, 36.27], [5.21, 7.41, 36.27], [1.54, 2.23, 34.55], [2.5, 0.36, 34.55], [-2.08, 6.82, 34.55], [-1.47, 7.69, 32.82], [0.62, 0.92, 32.82], [5.21, 7.41, 32.82], [1.54, 2.23, 31.09], [2.5, 0.36, 31.09], [-2.08, 6.82, 31.09], [-1.39, 7.63, 29.31], [0.58, 0.88, 29.32], [5.18, 7.38, 29.28], [1.63, 2.17, 27.65], [2.65, 0.44, 27.99], [-1.96, 6.74, 27.52], [-1.53, 7.36, 25.63], [0.88, 0.79, 26.01], [5.34, 7.54, 25.93], [7.62, 1.56, 42.97], [6.65, 3.37, 43.23], [5.69, 0.94, 43.24], [-1.52, 4.65, 41.69], [-0.6, 2.75, 41.52], [7.43, 0.36, 41.43], [7.58, 1.34, 39.64], [6.61, 3.11, 39.64], [5.32, 0.75, 39.79], [-1.51, 4.38, 38.0], [-0.55, 2.52, 38.0], [7.07, 0.34, 38.0], [7.69, 1.21, 36.28], [6.72, 3.08, 36.27], [5.21, 0.93, 36.27], [-1.51, 4.38, 34.55], [-0.55, 2.52, 34.55], [7.07, 0.34, 34.55], [7.69, 1.21, 32.82], [6.72, 3.08, 32.82], [5.21, 0.93, 32.82], [-1.51, 4.38, 31.09], [-0.55, 2.52, 31.09], [7.07, 0.34, 31.09], [7.71, 1.17, 29.33], [6.8, 3.04, 29.34], [5.15, 1.0, 29.35], [-1.32, 4.41, 27.56], [-0.5, 2.5, 27.48], [6.98, 0.43, 27.57], [7.93, 1.08, 25.89], [6.69, 3.07, 25.72], [4.82, 1.13, 26.16]], "largest_force_eV_per_A": 0.01}, "run_times": ["structure search with the learned potential PET-MAD and D3 (232 atoms): 557 s on 16 vCPUs (Intel Xeon).", "r²SCAN+rVV10 potentials and edges of a bulk crystal in our DFT code, 2 runs (6 to 40 atoms): 4 to 9 s each on 16 vCPUs (AMD EPYC).", "HSE06 band edges of a bulk crystal in our DFT code (40 atoms): 116 s on 60 vCPUs (AMD EPYC).", "HSE06 band edges of a bulk crystal in our DFT code (6 atoms): 7 s on 16 vCPUs (AMD EPYC).", "r²SCAN+rVV10 relaxation of a slab in our DFT code, 5 runs (100 to 232 atoms): 64 to 992 s each on 16 vCPUs (AMD EPYC).", "r²SCAN+rVV10 single point of a slab in our DFT code, 2 runs (232 atoms): 341 to 747 s each on 60 vCPUs (AMD EPYC, Intel Xeon).", "r²SCAN+rVV10 single point of a slab in our DFT code, 3 runs (100 to 132 atoms): 82 to 185 s each on 16 vCPUs (AMD EPYC)."]}